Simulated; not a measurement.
{"property": "nucleation of a metal on a surface: a small cluster, flat against heaped", "metal": "Cu", "atoms": 3, "substrate": "bare tetragonal W₂N(001), of the β-Mo₂N type", "series": ["Cu clusters on bare tetragonal W₂N(001), of the β-Mo₂N type, by the number of atoms", "Clusters of 3 atoms on bare tetragonal W₂N(001), of the β-Mo₂N type, by the metal", "Clusters of 3 Cu atoms, by the substrate"], "slab": "The slab was cut from the bulk crystal, with 4 atomic layers. The lowest 2 are held at the bulk's places. Its cell has 96 atoms. This ordered crystal is a model of the cubic phase, whose N atoms are disordered. So a structure in which the slab's atoms have moved far can count some of that gain as binding.", "method": "Plane-wave PAW DFT, with a dipole correction, a 3×3 k-mesh and 0.15 eV of Gaussian smearing, from which the energies are extrapolated to none. PBEsol (cutoff 510 eV) chose the structures. r²SCAN+rVV10 (510 eV) and RPBE (510 eV) relaxed those again wherever they give a value, with no wider search. All are on r²SCAN+rVV10's lattice. In the DFT code each final energy had a search for lower electronic states with collinear spins, which doesn't try every magnetic order. There is no spin–orbit, zero-point or thermal term, and no vibrations were calculated. The free atom is in each method's lowest state, which needn't be the real atom's.", "search": "The learned potentials PET-MAD-S v1.6.0 and PET-OMat-S v1.0.0 (with D3) and a third one relaxed 370 random, grown and altered starts, and any that split or came within 4.3 Å of its periodic image was dropped. PBEsol at 450 eV on a 2×2 k-mesh shifted off Γ began to relax 9 of their low structures, and went on with 4, of which 2 had the full settings. A potential also chose some of the relaxations' steps, but every structure here ends on DFT's own forces (at most 0.06 eV/Å, or 0.08 in the other relaxed methods).", "definitions": "A cluster is heaped if an atom sits on top of others, or stands over 1.2 Å above one and clearly further from the slab, so an upright one counts. Any other is called flat, and can be tilted, puckered or even three-dimensional. Either may be a saddle. One under which a bond of the slab has parted counts apart, as reacted. Reactions, alloying and defects weren't searched for. But for their difference, the energies are of the lower of flat and heaped, and a positive binding is a gain.", "known_errors": "This method missed our own marks against measurements. In r²SCAN+rVV10, dimers' binding on metals had a median error of 47% (0.09 eV; always guessing the measured median gives 34%), too strong in 6 of 14, with the right sign in 10 of 11 changes over 0.1 eV. Lone atoms' binding, nearly all on metals, had a median error of 26% (0.53 eV; always guessing the measured median gives 15%), too strong in 21 of 26, with the right sign in 48 of 62 changes over 0.1 eV. Whether the flat cluster of six is the lower gave the observed wetting in 50 of 59 pairs, and wrongly said 'wets' in 9 and 'does not wet' in 0, while guessing that metals alone are wetted gets 50. No nitride, silica or passivated face was among these. A search of twice the effort from another seed, on 25 random pairs of this sort, ended over 0.1 eV lower for 8 of 129 structures and as much higher for 1 (by at most 1.2 eV, or 11% of that one's binding against free atoms). It found 6 forms that the first hadn't, and missed 3. With a denser mesh (and a metal one layer thicker) or a wider sheet, the binding per atom of 12 clusters of four against free atoms moved by at most 0.09 eV (2%). Heaped less flat moved by at most 0.11 eV (10% of its mean size), but for one case whose new search missed the lowest heap, by 2.0 eV.", "doubts": ["Some of these results are doubtful; see the notes after them."], "energies_eV": {"binding per atom, against lone adatoms": {"PBEsol": -0.07, "r²SCAN+rVV10": -0.01, "RPBE": -0.03}, "binding of the last atom, against a lone adatom": {"PBEsol": 0.46, "r²SCAN+rVV10": 0.52, "RPBE": 0.5}, "energy per atom over the bulk metal": {"PBEsol": 0.23, "r²SCAN+rVV10": 0.25, "RPBE": 0.16}, "binding per atom, against free atoms": {"PBEsol": 3.85, "r²SCAN+rVV10": 3.89, "RPBE": 2.88}}, "agreement_on_the_sign": {"binding per atom, against lone adatoms": "too close to tell, as a value is within 0.04 eV of zero"}, "forms_not_found": {"heaped": "The potentials' search gave no heaped structure, so DFT tried none."}, "structures_in_PBEsol": {"surface_cell_ang": [[12.1, 0.0], [0.0, 12.1]], "flat": {"shape": "planar", "raised_atoms": 0, "distances_between_neighbours_ang": [2.5, 2.5], "each_atom's_nearest_in_the_slab_ang": ["W 2.56, W 2.62, W 2.63, W 2.70", "N 2.09", "W 2.56, W 2.62, W 2.63, W 2.70"], "heights_over_the_clean_slab's_highest_atom_but_H_ang": [1.26, 1.68, 1.26], "largest_move_of_a_slab_atom_but_H_ang": 0.25, "bader_charge_e": -0.54, "atoms'_Hirshfeld_moments_muB": [0.0, 0.0, 0.0], "moment_of_the_cell_muB": 0.0, "work_function_eV": 4.3, "binding_within_the_cluster_lifted_off_and_frozen_eV": 3.5, "binding_of_that_frozen_cluster_to_the_slab_eV": 8.04, "distance_to_its_periodic_image_ang": 9.6, "atoms_from_its_middle_ang": ["Cu 1.78 -1.15 -0.14", "Cu -0.63 -0.63 0.28", "Cu -1.15 1.78 -0.14"], "nearest_slab_atoms_ang": ["N -1.19 -1.19 -1.64", "W 0.51 0.51 -1.62", "W 0.33 -2.65 -1.72", "W -2.65 0.33 -1.72", "W -2.64 3.35 -1.63", "W 3.35 -2.64 -1.63", "W 3.40 0.33 -1.72", "W 0.33 3.40 -1.72", "W 1.89 -1.13 -3.41", "W -1.13 1.89 -3.41", "N -4.21 1.90 -1.42", "N 1.90 -4.21 -1.42", "N 1.96 1.96 -1.43"]}}, "lone_adatom": {"binding_against_the_free_atom_eV": {"PBEsol": 3.91, "r²SCAN+rVV10": 3.9, "RPBE": 2.9}, "in_PBEsol": {"each_atom's_nearest_in_the_slab_ang": ["W 2.59, W 2.59, W 2.62, W 2.62"], "heights_over_the_clean_slab's_highest_atom_but_H_ang": [1.21], "largest_move_of_a_slab_atom_but_H_ang": 0.06, "bader_charge_e": -0.33, "atoms'_Hirshfeld_moments_muB": [0.0], "moment_of_the_cell_muB": 0.0, "work_function_eV": 4.15}}, "free_atom's_unpaired_electrons": {"PBEsol": 1.0, "r²SCAN+rVV10": 1.0, "RPBE": 1.0}, "bulk_metal_cohesive_energy_eV": {"PBEsol": 4.08, "r²SCAN+rVV10": 4.14, "RPBE": 3.04}, "clean_slab_in_PBEsol": {"work_function_eV": 4.0}, "other_runs": "Those of the lone adatom, the clean slab and the other references are in this pair's record of two atoms, and each smaller cluster's in its own.", "notes_on_the_results": {"doubts": ["The program questioned the state or energy of the lone adatom in r²SCAN+rVV10 (unconfirmed_state) and the flat cluster of 2 in r²SCAN+rVV10 (unconfirmed_state).", "The clean slab is magnetic in r²SCAN+rVV10, which may be an artefact, and the energies there include whatever of that magnetism the metal quenches."]}, "run_times": ["relaxations with a learned potential, and not DFT, 3 runs (99 atoms): 1 to 10 s each on one shared H100.", "search for a cluster's structures on the learned potential PET-MAD-S v1.6.0 (99 atoms): 662 s on 8 vCPUs (AMD EPYC).", "search for a cluster's structures on the learned potential PET-OMat-S v1.0.0 (99 atoms): 583 s on 8 vCPUs (AMD EPYC).", "PBEsol points of a first look at a cluster, in the DFT code, 5 runs (99 atoms): 99 to 139 s each on 8 vCPUs (AMD EPYC).", "PBEsol points of a first look at a cluster (first steps chosen on PET-MAD-S v1.6.0, corrected to them), in the DFT code, 2 runs (99 atoms): 130 to 138 s each on 8 vCPUs (AMD EPYC).", "PBEsol points of a first look at a cluster (first steps chosen on PET-OMat-S v1.0.0, corrected to them), in the DFT code, 2 runs (99 atoms): 126 to 136 s each on 8 vCPUs (AMD EPYC).", "PBEsol points that relax a cluster (first steps chosen on PET-OMat-S v1.0.0, corrected to them), in the DFT code, 2 runs (99 atoms): 181 to 191 s each on 8 vCPUs (AMD EPYC).", "PBEsol points that relax a cluster (first steps chosen on PET-MAD-S v1.6.0, corrected to them), in the DFT code, 2 runs (99 atoms): 236 to 291 s each on 8 vCPUs (AMD EPYC).", "PBEsol points that relax a cluster, with the search for lower states (first steps chosen on PET-OMat-S v1.0.0, corrected to them), in the DFT code (99 atoms): 329 s on 32 vCPUs (AMD EPYC).", "PBEsol points that relax a cluster, with the search for lower states (first steps chosen on PET-MAD-S v1.6.0, corrected to them), in the DFT code (99 atoms): 395 s on 32 vCPUs (AMD EPYC).", "r²SCAN+rVV10 points that relax a cluster, with the search for lower states (first steps chosen on PET-OMat-S v1.0.0, corrected to them), in the DFT code (99 atoms): 3,563 s on 32 vCPUs (Intel Xeon).", "RPBE points that relax a cluster, with the search for lower states (first steps chosen on PET-OMat-S v1.0.0, corrected to them), in the DFT code (99 atoms): 651 s on 32 vCPUs (AMD EPYC).", "PBEsol single points of a cluster lifted off its slab, with the search for lower states, in the DFT code (3 atoms): 28 s on 8 vCPUs (AMD EPYC)."]}